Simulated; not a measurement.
{"material": "Fm-3m Co₂MnSi(110) on P-42₁m AgYTe₂(100)", "family": "metals on semiconductors and insulators", "design": {"substrate": "AgYTe2", "film": "Co2MnSi", "fit": 1}, "method": "One abrupt interface between two stoichiometric slabs in vacuum, at 0 K, with the film strained to the substrate. Indices are on the axes of each space group's standard setting. Each crystal was relaxed beforehand in r²SCAN+rVV10 in VASP. The learned potential PET-MAD ranked its faces and endings, and with D3 chose the arrangement, and but for magnetic metals and some other magnets set the film's thinning and inner displacements and each slab's far face, which DFT holds as they are. r²SCAN+rVV10 in our DFT code (PAW, 480 eV, dipole correction) relaxed up to 6 Å on each side of the interface, and the same atoms of each slab alone, for up to three pairs of endings. The values are those of the pair with the highest work of separation less the cost of its two cuts, which is the potential's less what the bare slabs gain in DFT. Band edges are those of the unstrained bulk crystals in HSE06, plus any spin–orbit shift from r²SCAN in VASP, lined up by the atoms' potentials in each slab's middle, and followed to the interface along any field there.", "check_against_measurements": {"summary": "The barriers were compared with published measurements on 249 pairs, whatever face was measured and with a pair's two barriers related by its measured gap, and were 0.45 eV off for electrons and 0.53 for holes (root mean square), with the largest misses on wide gaps. Their differences between two substrates under one metal beat predicting none, though for electrons only narrowly without the gaps of over 5 eV, but those between two metals on one substrate didn't: they were 0.44 eV off against 0.38, though 70% of those measured at 0.2 eV or more had the right sign. The works were compared with those of 62 pairs, mostly from liquid drops on ceramics or glass and then raised by 28% (the median by which the solid metals' calculated surface energies exceed their liquids' measured surface tensions), and were 0.76 J/m² too high on average, most of all on nitrides, SiC and diamond, and their differences were worse than predicting none (1.04 against 0.54 J/m²). The dipole is unchecked. Where two metals' barriers were calculated to differ by 0.65 eV or more, the measured difference was typically a third of that, so a ranking of metals is the calculation's, and may not hold in real contacts. The 25 electron barriers that were calculated at 0.6 eV or less, with 1.5 eV or more for holes, were 0.5 eV too low on average. About a fifth of the library was added after this comparison: most of its magnets, ordered alloys and semimetals, every crystal of over 24 atoms, and those with Pr, Nd or a noble gas. Eleven electron barriers with those metals, seven of them Cr's, were then 0.77 eV off, or 0.43 without Cr on BN, which was 2.2 eV too low. Three more were stopped unfinished.", "properties": {"electron barrier": {"bar": "missed, with an error in a change of substrate of 0.63 eV, against a bar of 0.40 and 1.31 for predicting no change", "least_change_taken_as_resolved": "0.65 eV"}, "hole barrier": {"bar": "missed, with an error in a change of substrate of 0.80 eV, against a bar of 0.40 and 1.71 for predicting no change", "least_change_taken_as_resolved": "0.8 eV"}}, "failed": {"a barrier's change between two metals on one substrate": "an error of 0.44 eV, against a bar of 0.40 and 0.38 for predicting no change", "work of separation": "an error in a change of 1.04 J/m², against a bar of 0.45 and 0.54 for predicting no change"}}, "known_limit": "Against measurements of liquid metals on crystals with a gap, this method's works of separation did worse than predicting no change. They are those of ideal, clean faces, and can be many times the measured ones, above all on diamond, SiC and nitrides.", "warnings": ["Nothing tests how far the two crystals would react in time, or whether this interface could be grown. Other faces, endings or oxygen contents can give very different values."], "caution": "Some of these results are doubtful; see the notes after them.", "substrate": {"formula": "AgYTe2", "space_group": "P-42_1m", "lattice_lengths_A": [7.124, 7.124, 4.634], "face": "(100)", "cells_in_the_ending": 1, "outer_planes_before_relaxing": "Te, AgY at 1.4 Å, Te at 2.9 Å", "on_the_relaxed_bare_face": "each element's outermost atom lies at a depth of 0.0 Å for Te, 1.6 Å for Y and 2.1 Å for Ag", "hse06_gap_eV": 1.44, "r2scan_rvv10_gap_without_spin_orbit_coupling_eV": 1.08, "spin_orbit_coupling_included": true, "bare_ionisation_energy_eV": 5.85, "bare_electron_affinity_eV": 4.41}, "film": {"formula": "Co2MnSi", "space_group": "Fm-3m", "lattice_lengths_A": [5.573, 5.573, 5.573], "face": "(110)", "cells_in_the_ending": 1, "outer_planes_before_relaxing": "Co₂MnSi, Co₂MnSi at 2.0 Å", "on_the_relaxed_bare_face": "each element's outermost atom lies at a depth of 0.0 Å for Mn, 0.1 Å for Co and 0.2 Å for Si", "note": "The lattice lengths are the unstrained crystal's, and the bare levels the strained film's.", "bare_work_function_eV": 4.79}, "fit": "3 cells of Co₂MnSi(110) on 2 of AgYTe₂(100), with [1-1-2] along [010], in 66.0 Å² and 128 atoms; the film is strained by +4.4% and −4.0% in the plane and −0.2% along its normal", "values": {"electron_barrier_eV": 1.13, "hole_barrier_eV": 0.3, "work_of_separation_J_per_m2": 1.69, "shortest_distance_across_A": 2.55, "interface_dipole_eV": -0.76}, "standard_errors": {}, "definitions": {"electron_barrier_eV": "The substrate's conduction edge less the Fermi level.", "hole_barrier_eV": "The Fermi level less the substrate's valence edge.", "work_of_separation_J_per_m2": "The energy to part the interface into two relaxed slabs, with the film still strained.", "shortest_distance_across_A": "The shortest distance between an atom of the substrate and one of the film.", "interface_dipole_eV": "How far joining raises the film's levels against the substrate's, from where a common vacuum level puts them."}, "search": ["the learned potential PET-MAD, with D3's dispersion, relaxed 32 placings, and has a work of separation of 1.44 J/m² for this one", "AgYTe₂ ends, before relaxing and in one cell of its face, in Te, AgY at 1.4 Å, Te at 2.9 Å", "Co₂MnSi ends, before relaxing and in one cell of its face, in Co₂MnSi, Co₂MnSi at 2.0 Å", "the potential has no spin, and was given Ni in place of Co", "in the search, ferromagnetic Co₂MnSi kept its bulk's structure throughout"], "other_endings": [], "bonding": "shortest distance across 2.55 Å (Co–Te, the film's atom first); contacts within 1.17 times their covalent radii and 0.7 Å of both atoms' shortest: Co–Te 6.1 per nm² at 2.55–2.63 Å, Co–Ag 6.1 per nm² at 2.63–2.78 Å, Si–Ag 1.5 per nm² at 2.73 Å, Mn–Ag 3.0 per nm² at 2.73–2.83 Å, Mn–Te 3.0 per nm² at 2.74–2.82 Å, Si–Te 1.5 per nm² at 2.80 Å, Co–Y 6.1 per nm² at 3.02–3.21 Å, Mn–Y 1.5 per nm² at 3.05 Å, Si–Y 1.5 per nm² at 3.23 Å", "structure": {"cell_A": [[0.0, 7.124, 0.0], [-9.267, 0.0, 0.0], [0.0, 0.0, 50.4]], "symbols": "Te Ag Y Te Te Ag Y Te Te Ag Y Te Te Ag Y Te Te Ag Y Te Te Ag Y Te Te Ag Y Te Te Ag Y Te Te Ag Y Te Te Ag Y Te Te Ag Y Te Te Ag Y Te Te Ag Y Te Te Ag Y Te Co Co Mn Si Co Co Mn Si Co Co Mn Si Co Co Mn Si Co Co Mn Si Co Co Mn Si Co Co Mn Si Co Co Mn Si Co Co Mn Si Co Co Mn Si Co Co Mn Si Co Co Mn Si Co Co Mn Si Co Co Mn Si Co Co Mn Si Co Co Mn Si Co Co Mn Si Co Co Mn Si", "substrate_atoms": 56, "positions_from_the_learned_potential_A": [[-1.11, 2.34, 7.38], [-5.47, 0.66, 9.5], [-3.44, 3.38, 8.97], [-1.12, 5.1, 10.31], [-3.34, 1.52, 11.27], [-4.68, 3.66, 12.63], [-0.97, 7.07, 12.63], [-3.31, 5.68, 14.05], [-1.32, 2.12, 14.73], [-4.63, 0.0, 16.17], [-3.7, 3.56, 16.17], [-1.32, 5.0, 17.62], [-3.31, 1.44, 18.29], [-4.63, 3.56, 19.74], [-0.94, 0.0, 19.74], [-3.31, 5.68, 21.18], [-1.32, 2.12, 21.86], [-4.63, 0.0, 23.3], [-3.7, 3.56, 23.3], [-1.32, 5.0, 24.74], [-3.31, 1.44, 25.42], [-4.61, 3.53, 26.8], [-0.99, 0.0, 26.85], [-3.31, 5.6, 28.16], [-1.04, 2.12, 29.1], [-4.51, 0.89, 31.03], [-3.35, 3.53, 30.5], [-1.38, 5.75, 31.18], [-5.75, 2.34, 7.38], [-0.83, 0.66, 9.5], [-8.07, 3.38, 8.97], [-5.76, 5.1, 10.31], [-7.97, 1.52, 11.27], [-0.04, 3.66, 12.63], [-5.61, 7.07, 12.63], [-7.94, 5.68, 14.05], [-5.96, 2.12, 14.73], [0.0, 0.0, 16.17], [-8.33, 3.56, 16.17], [-5.96, 5.0, 17.62], [-7.94, 1.44, 18.29], [0.0, 3.56, 19.74], [-5.57, 0.0, 19.74], [-7.94, 5.68, 21.18], [-5.96, 2.12, 21.86], [0.0, 0.0, 23.3], [-8.33, 3.56, 23.3], [-5.96, 5.0, 24.74], [-7.94, 1.44, 25.42], [-9.2, 3.59, 26.84], [-5.6, 7.12, 26.88], [-7.99, 5.74, 28.28], [-5.85, 2.19, 29.02], [-8.51, 0.69, 30.88], [-8.15, 3.73, 30.6], [-5.66, 5.46, 30.97], [-3.78, 5.75, 43.02], [-5.32, 3.38, 43.02], [-6.09, 5.75, 43.02], [-7.64, 3.38, 43.02], [-6.87, 4.56, 41.06], [-5.32, 6.94, 41.06], [-6.09, 2.19, 41.06], [-4.55, 4.56, 41.06], [-3.78, 5.75, 39.09], [-5.32, 3.38, 39.09], [-6.09, 5.75, 39.09], [-7.64, 3.38, 39.09], [-6.87, 4.56, 37.13], [-5.32, 6.94, 37.13], [-6.09, 2.19, 37.13], [-4.55, 4.56, 37.13], [-3.78, 5.75, 35.16], [-5.32, 3.38, 35.16], [-6.09, 5.75, 35.16], [-7.64, 3.38, 35.16], [-6.87, 4.56, 33.19], [-5.32, 6.94, 33.19], [-6.09, 2.19, 33.19], [-4.55, 4.56, 33.19], [-6.87, 1.0, 43.02], [-8.41, 5.75, 43.02], [-9.18, 1.0, 43.02], [-1.46, 5.75, 43.02], [-0.69, 6.94, 41.06], [-8.41, 2.19, 41.06], [-9.18, 4.56, 41.06], [-7.64, 6.94, 41.06], [-6.87, 1.0, 39.09], [-8.41, 5.75, 39.09], [-9.18, 1.0, 39.09], [-1.46, 5.75, 39.09], [-0.69, 6.94, 37.13], [-8.41, 2.19, 37.13], [-9.18, 4.56, 37.13], [-7.64, 6.94, 37.13], [-6.87, 1.0, 35.16], [-8.41, 5.75, 35.16], [-9.18, 1.0, 35.16], [-1.46, 5.75, 35.16], [-0.69, 6.94, 33.19], [-8.41, 2.19, 33.19], [-9.18, 4.56, 33.19], [-7.64, 6.94, 33.19], [-0.69, 3.38, 43.02], [-2.23, 1.0, 43.02], [-3.01, 3.38, 43.02], [-4.55, 1.0, 43.02], [-3.78, 2.19, 41.06], [-2.23, 4.56, 41.06], [-3.01, 6.94, 41.06], [-1.46, 2.19, 41.06], [-0.69, 3.38, 39.09], [-2.23, 1.0, 39.09], [-3.01, 3.38, 39.09], [-4.55, 1.0, 39.09], [-3.78, 2.19, 37.13], [-2.23, 4.56, 37.13], [-3.01, 6.94, 37.13], [-1.46, 2.19, 37.13], [-0.69, 3.38, 35.16], [-2.23, 1.0, 35.16], [-3.01, 3.38, 35.16], [-4.55, 1.0, 35.16], [-3.78, 2.19, 33.19], [-2.23, 4.56, 33.19], [-3.01, 6.94, 33.19], [-1.46, 2.19, 33.19]], "relaxed_positions_A": [[-1.11, 2.34, 7.38], [-5.47, 0.66, 9.5], [-3.44, 3.38, 8.97], [-1.12, 5.1, 10.31], [-3.34, 1.52, 11.27], [-4.68, 3.66, 12.63], [-0.97, 7.07, 12.63], [-3.31, 5.68, 14.05], [-1.32, 2.12, 14.73], [-4.63, 0.0, 16.17], [-3.7, 3.56, 16.17], [-1.32, 5.0, 17.62], [-3.31, 1.44, 18.29], [-4.63, 3.56, 19.74], [-0.94, 0.0, 19.74], [-3.31, 5.68, 21.18], [-1.32, 2.12, 21.86], [-4.63, 0.0, 23.3], [-3.7, 3.56, 23.3], [-1.32, 5.0, 24.74], [-3.31, 1.44, 25.42], [-4.56, 3.56, 26.79], [-0.98, 0.0, 26.86], [-3.33, 5.63, 28.23], [-1.11, 2.09, 29.13], [-4.7, 0.97, 31.14], [-3.42, 3.56, 30.56], [-1.31, 5.72, 31.26], [-5.75, 2.34, 7.38], [-0.83, 0.66, 9.5], [-8.07, 3.38, 8.97], [-5.76, 5.1, 10.31], [-7.97, 1.52, 11.27], [-0.04, 3.66, 12.63], [-5.61, 7.07, 12.63], [-7.94, 5.68, 14.05], [-5.96, 2.12, 14.73], [0.0, 0.0, 16.17], [-8.33, 3.56, 16.17], [-5.96, 5.0, 17.62], [-7.94, 1.44, 18.29], [0.0, 3.56, 19.74], [-5.57, 0.0, 19.74], [-7.94, 5.68, 21.18], [-5.96, 2.12, 21.86], [0.0, 0.0, 23.3], [-8.33, 3.56, 23.3], [-5.96, 5.0, 24.74], [-7.94, 1.44, 25.42], [-9.25, 3.56, 26.87], [-5.59, 7.11, 26.88], [-7.99, 5.71, 28.27], [-5.88, 2.21, 29.0], [-8.53, 0.7, 31.01], [-8.17, 3.68, 30.54], [-5.75, 5.5, 31.13], [-3.76, 5.76, 43.12], [-5.3, 3.39, 43.12], [-6.07, 5.76, 43.12], [-7.62, 3.39, 43.12], [-6.85, 4.58, 41.16], [-5.3, 6.95, 41.16], [-6.07, 2.2, 41.16], [-4.53, 4.58, 41.16], [-3.76, 5.76, 39.19], [-5.3, 3.39, 39.19], [-6.07, 5.76, 39.19], [-7.62, 3.39, 39.19], [-6.83, 4.55, 37.23], [-5.32, 6.97, 37.23], [-6.07, 2.2, 37.24], [-4.53, 4.58, 37.22], [-3.72, 5.77, 35.25], [-5.34, 3.36, 35.27], [-6.08, 5.75, 35.31], [-7.62, 3.38, 35.21], [-6.81, 4.64, 33.29], [-5.37, 6.86, 33.36], [-6.09, 2.21, 33.13], [-4.52, 4.51, 33.45], [-6.85, 1.01, 43.12], [-8.39, 5.76, 43.12], [-9.16, 1.01, 43.12], [-1.44, 5.76, 43.12], [-0.67, 6.95, 41.16], [-8.39, 2.2, 41.16], [-9.16, 4.58, 41.16], [-7.62, 6.95, 41.16], [-6.85, 1.01, 39.19], [-8.39, 5.76, 39.19], [-9.16, 1.01, 39.19], [-1.44, 5.76, 39.19], [-0.65, 6.93, 37.23], [-8.41, 2.22, 37.23], [-9.17, 4.58, 37.24], [-7.62, 6.96, 37.24], [-6.81, 1.04, 35.28], [-8.41, 5.76, 35.28], [-9.16, 1.02, 35.3], [-1.44, 5.78, 35.24], [-0.59, 7.04, 33.31], [-8.47, 2.17, 33.28], [-9.17, 4.54, 33.29], [-7.61, 7.01, 33.45], [-0.67, 3.39, 43.12], [-2.21, 1.01, 43.12], [-2.98, 3.39, 43.12], [-4.53, 1.01, 43.12], [-3.76, 2.2, 41.16], [-2.21, 4.58, 41.16], [-2.98, 6.95, 41.16], [-1.44, 2.2, 41.16], [-0.67, 3.39, 39.19], [-2.21, 1.01, 39.19], [-2.98, 3.39, 39.19], [-4.53, 1.01, 39.19], [-3.74, 2.19, 37.22], [-2.23, 4.6, 37.23], [-2.99, 6.95, 37.23], [-1.44, 2.2, 37.23], [-0.65, 3.39, 35.28], [-2.24, 1.01, 35.25], [-2.98, 3.38, 35.29], [-4.52, 1.01, 35.2], [-3.7, 2.29, 33.29], [-2.27, 4.52, 33.31], [-2.99, 7.01, 33.12], [-1.45, 2.22, 33.35]], "largest_force_eV_per_A": 0.075}, "notes_on_the_results": {"warnings": ["The joined cell has rearranged, moving an atom of Ag in AgYTe₂ by 1.2 Å, and another search could end elsewhere."]}, "run_times": ["structure search with the learned potential PET-MAD and D3 (128 atoms): 162 s on 16 vCPUs (AMD EPYC).", "r²SCAN+rVV10 potentials and edges of a bulk crystal in our DFT code (8 atoms): 6 s on 16 vCPUs (AMD EPYC).", "HSE06 band edges of a bulk crystal in our DFT code (8 atoms): 19 s on 16 vCPUs (AMD EPYC).", "r²SCAN+rVV10 relaxation of a slab in our DFT code, 3 runs (56 to 128 atoms): 85 to 2,304 s each on 16 vCPUs (Intel Xeon).", "r²SCAN+rVV10 single point of a slab in our DFT code (128 atoms): 1,034 s on 60 vCPUs (Intel Xeon).", "r²SCAN+rVV10 single point of a slab in our DFT code, 2 runs (56 to 72 atoms): 156 to 337 s each on 16 vCPUs (Intel Xeon)."]}